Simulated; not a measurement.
{"material": "Fm-3m CaTe(100) on P6₃/mmc LiO(10-12)", "family": "junctions of semiconductors and insulators", "design": {"substrate": "LiO", "film": "CaTe", "fit": 1}, "method": "One abrupt interface between two stoichiometric slabs in vacuum, at 0 K, with the film strained to the substrate. Indices are on the axes of each space group's standard setting. Each crystal was relaxed beforehand in r²SCAN+rVV10 in VASP. The learned potential PET-MAD ranked its faces and endings, and with D3 chose the arrangement, and but for magnetic metals and some other magnets set the film's thinning and inner displacements and each slab's far face, which DFT holds as they are. r²SCAN+rVV10 in our DFT code (PAW, 480 eV, dipole correction) relaxed up to 6 Å on each side of the interface, and the same atoms of each slab alone, for up to three pairs of endings. The values are those of the pair with the highest work of separation less the cost of its two cuts, which is the potential's less what the bare slabs gain in DFT. Band edges are those of the unstrained bulk crystals in HSE06, plus any spin–orbit shift from r²SCAN in VASP, lined up by the atoms' potentials in each slab's middle, and followed to the interface along any field there.", "check_against_measurements": {"summary": "The valence offsets were compared with published measurements on 103 pairs, whatever face was measured, and the conduction offsets on 40, many of them derived from measured gaps. They were 0.91 and 0.93 eV off (root mean square). Half of the valence offsets were within 0.38 eV, but 19 missed by over 1 eV, and the worst by 3.9 eV. Sorted afterwards, those with a face that is said to be made neutral by a partly filled plane, or with a warning of a field, did no better than predicting no change, and those with a gap of over 6 eV were about 1.2 eV off. The work and the dipole are unchecked. About a fifth of the library was added after this comparison: most of its magnets, ordered alloys and semimetals, every crystal of over 24 atoms, and those with Pr, Nd or a noble gas.", "properties": {"valence offset": {"bar": "missed, with a mean error in a change of 0.92 eV, against a bar of 0.35 and 1.76 for predicting no change", "least_change_taken_as_resolved": "0.95 eV"}, "conduction offset": {"bar": "missed, with a mean error in a change of 0.70 eV, against a bar of 0.35 and 1.42 for predicting no change", "least_change_taken_as_resolved": "0.95 eV"}}}, "known_limit": "Our DFT code often warns that a k-mesh, which is shifted off Γ, lacks the crystal's symmetry. For 107 bulk crystals with that warning, the HSE06 gaps were within 0.1 eV of VASP's. Its effect on the slabs is untested.", "warnings": ["Nothing tests how far the two crystals would react in time, or whether this interface could be grown. Other faces, endings or oxygen contents can give very different values."], "caution": "Some of these results are doubtful; see the notes after them.", "substrate": {"formula": "LiO", "space_group": "P6_3/mmc", "lattice_lengths_A": [3.1, 3.1, 7.562], "face": "(10-12)", "cells_in_the_ending": 1, "outer_planes_before_relaxing": "LiO, Li at 0.4 Å, O at 1.2 Å, O at 1.7 Å (the cut goes through a plane of Li₂O₂, and leaves it partly filled, with LiO)", "on_the_relaxed_bare_face": "each element's outermost atom lies at a depth of 0.0 Å for O and 0.3 Å for Li", "hse06_gap_eV": 4.36, "r2scan_rvv10_gap_without_spin_orbit_coupling_eV": 2.72, "spin_orbit_coupling_included": false, "bare_ionisation_energy_eV": 5.43, "bare_electron_affinity_eV": 1.07}, "film": {"formula": "CaTe", "space_group": "Fm-3m", "lattice_lengths_A": [6.36, 6.36, 6.36], "face": "(100)", "cells_in_the_ending": 1, "outer_planes_before_relaxing": "CaTe, CaTe at 3.2 Å", "on_the_relaxed_bare_face": "each element's outermost atom lies at a depth of 0.0 Å for Te and 0.2 Å for Ca", "note": "The lattice lengths are the unstrained crystal's, and the bare levels the strained film's.", "hse06_gap_eV": 2.02, "r2scan_rvv10_gap_without_spin_orbit_coupling_eV": 1.9, "spin_orbit_coupling_included": true, "bare_ionisation_energy_eV": 4.59, "bare_electron_affinity_eV": 2.57}, "fit": "3 cells of CaTe(100) on 2 of LiO(10-12), with [001] along [1-210], in 57.5 Å² and 164 atoms; the film is strained by −2.5% and −2.8% in the plane and +1.1% along its normal", "values": {"valence_offset_eV": 0.21, "conduction_offset_eV": -2.13, "work_of_separation_J_per_m2": 0.82, "shortest_distance_across_A": 2.03, "interface_dipole_eV": -0.62, "alignment": "straddling (type I), with the lower conduction edge in CaTe and the higher valence edge in CaTe"}, "standard_errors": {}, "definitions": {"valence_offset_eV": "The film's valence edge less the substrate's.", "conduction_offset_eV": "The film's conduction edge less the substrate's.", "work_of_separation_J_per_m2": "The energy to part the interface into two relaxed slabs, with the film still strained.", "shortest_distance_across_A": "The shortest distance between an atom of the substrate and one of the film.", "interface_dipole_eV": "How far joining raises the film's levels against the substrate's, from where a common vacuum level puts them."}, "search": ["the learned potential PET-MAD, with D3's dispersion, relaxed 32 placings of 2 pairs of endings, and has a work of separation of 0.90 J/m² for this one", "LiO ends, before relaxing and in one cell of its face, in LiO, Li at 0.4 Å, O at 1.2 Å, O at 1.7 Å (the cut goes through a plane of Li₂O₂, and leaves it partly filled, with LiO)", "CaTe ends, before relaxing and in one cell of its face, in CaTe, CaTe at 3.2 Å"], "other_endings": ["in the same DFT with LiO ending in O, LiO at 0.6 Å, Li₂O at 0.8 Å, Li at 1.2 Å, which ranks 0.05 J/m² behind: valence offset +2.60 eV, conduction offset +0.26 eV, dipole +0.89 eV and work of separation 0.73 J/m², with a bare ionisation energy of 6.30 eV for LiO and Ca–O nearest across (its joined cell's furthest atom, of Li, moved 0.35 Å)"], "bonding": "shortest distance across 2.03 Å (Te–O, the film's atom first); contacts within 1.17 times their covalent radii and 0.7 Å of both atoms' shortest: Te–O 1.7 per nm² at 2.03 Å, Ca–O 5.2 per nm² at 2.16–2.25 Å, Te–Li 1.7 per nm² at 3.00 Å", "structure": {"cell_A": [[-6.201, 0.0, 0.0], [-3.1, -9.275, 0.0], [0.0, 0.0, 50.4]], "symbols": "Li O Li O O Li O Li Li O Li O O Li O Li Li O Li O O Li O Li Li O Li O O Li O Li Li O Li O O Li O Li Li O Li O O Li O Li Li O Li O O Li O Li Li O Li O O Li O Li Li O Li O O Li O Li Li O Li O O Li O Li Li O Li O O Li O Li Li O Li O O Li O Li Li O Li O O Li O Li Li O Li O O Li O Li Li O Li O O Li O Li Li O Li O O Li O Li Ca Te Ca Te Ca Te Ca Te Ca Te Ca Te Ca Te Ca Te Ca Te Ca Te Ca Te Ca Te Ca Te Ca Te Ca Te Ca Te Ca Te Ca Te", "substrate_atoms": 128, "positions_from_the_learned_potential_A": [[-3.16, -6.88, 7.29], [-4.65, -4.71, 7.08], [-3.1, -3.83, 7.29], [-4.7, -5.94, 7.95], [-3.09, -8.19, 8.62], [-4.65, -4.29, 9.0], [-6.2, -3.07, 9.16], [-4.66, -1.5, 9.36], [-3.09, -6.31, 9.48], [-3.11, -0.24, 9.33], [-4.64, -8.31, 9.59], [-6.2, -4.28, 10.1], [-4.65, -6.63, 10.73], [-3.1, -2.64, 11.11], [-4.65, -1.5, 11.4], [-3.1, -0.06, 11.44], [-4.66, -4.7, 11.54], [-4.65, -7.91, 11.56], [-6.2, -6.79, 11.89], [-4.65, -2.74, 12.29], [-3.1, -5.09, 12.86], [-4.65, -1.08, 13.3], [-6.2, -9.21, 13.59], [-4.65, -7.77, 13.67], [-3.1, -3.14, 13.67], [-3.1, -6.34, 13.75], [-4.65, -5.2, 14.03], [-6.2, -1.19, 14.48], [-4.65, -3.53, 15.05], [-3.1, -8.8, 15.49], [-4.65, -7.65, 15.78], [-3.1, -6.22, 15.86], [-4.65, -1.58, 15.86], [-4.65, -4.79, 15.94], [-6.2, -3.64, 16.22], [-4.65, -8.91, 16.67], [-3.1, -1.98, 17.23], [-4.65, -7.24, 17.68], [-6.2, -6.1, 17.96], [-4.65, -4.66, 18.05], [-3.1, -0.03, 18.05], [-3.1, -3.23, 18.13], [-4.65, -2.09, 18.41], [-6.2, -7.35, 18.86], [-4.65, -0.42, 19.42], [-3.11, -5.68, 19.86], [-4.65, -4.53, 20.13], [-3.11, -3.09, 20.19], [-4.65, -7.74, 20.31], [-4.65, -1.67, 20.29], [-6.21, -0.52, 20.59], [-4.65, -5.77, 21.03], [-3.11, -8.15, 21.61], [-4.63, -4.07, 21.99], [-6.19, -2.92, 22.32], [-4.65, -1.55, 22.34], [-2.97, -6.21, 22.43], [-3.1, -0.12, 22.48], [-4.64, -8.34, 22.98], [-6.19, -4.18, 23.15], [-4.62, -6.56, 23.95], [-4.7, -4.64, 24.25], [-4.65, -7.78, 24.85], [-6.34, -7.05, 24.72], [-6.26, -6.88, 7.29], [-7.75, -4.71, 7.08], [-6.2, -3.83, 7.29], [-7.8, -5.94, 7.95], [-6.19, -8.19, 8.62], [-1.55, -4.29, 9.0], [-3.1, -3.07, 9.16], [-1.56, -1.5, 9.36], [-6.19, -6.31, 9.48], [-6.21, -0.24, 9.33], [-7.74, -8.31, 9.59], [-3.1, -4.28, 10.1], [-7.75, -6.63, 10.73], [-6.2, -2.64, 11.11], [-1.55, -1.5, 11.4], [-6.2, -0.06, 11.44], [-7.76, -4.7, 11.54], [-7.75, -7.91, 11.56], [-3.1, -6.79, 11.89], [-1.55, -2.74, 12.29], [-6.2, -5.09, 12.86], [-1.55, -1.08, 13.3], [-3.1, -9.21, 13.59], [-7.75, -7.77, 13.67], [-6.2, -3.14, 13.67], [-6.2, -6.34, 13.75], [-7.75, -5.2, 14.03], [-3.1, -1.19, 14.48], [-1.55, -3.53, 15.05], [-6.2, -8.8, 15.49], [-7.75, -7.65, 15.78], [-6.2, -6.22, 15.86], [-1.55, -1.58, 15.86], [-7.75, -4.79, 15.94], [-3.1, -3.64, 16.22], [-7.75, -8.91, 16.67], [-6.2, -1.98, 17.23], [-7.75, -7.24, 17.68], [-3.1, -6.1, 17.96], [-7.75, -4.66, 18.05], [-6.2, -0.03, 18.05], [-6.2, -3.23, 18.13], [-1.55, -2.09, 18.41], [-3.1, -7.35, 18.86], [-1.55, -0.42, 19.42], [-6.19, -5.68, 19.86], [-1.55, -4.5, 20.1], [-6.19, -3.09, 20.21], [-7.76, -7.74, 20.25], [-1.55, -1.67, 20.29], [-3.1, -0.51, 20.59], [-7.76, -5.74, 20.98], [-6.19, -8.14, 21.6], [-1.56, -4.01, 21.95], [-3.1, -2.93, 22.37], [-1.55, -1.55, 22.36], [-6.35, -6.2, 22.38], [-6.2, -0.13, 22.47], [-7.76, -8.26, 22.83], [-3.11, -4.17, 23.25], [-7.74, -6.6, 23.74], [-7.71, -4.8, 24.03], [-2.73, -6.59, 26.76], [-2.91, -6.99, 24.83], [-1.98, -1.65, 43.14], [-5.08, -1.65, 43.32], [-5.08, -1.65, 40.09], [-1.98, -1.65, 40.03], [-1.99, -1.66, 36.85], [-5.09, -1.66, 36.85], [-5.09, -1.66, 33.64], [-1.99, -1.66, 33.64], [-2.04, -1.62, 30.43], [-5.14, -1.68, 30.47], [-5.37, -1.74, 27.38], [-2.24, -1.51, 27.19], [-5.08, -4.74, 43.14], [-1.98, -4.74, 43.32], [-1.98, -4.75, 40.09], [-5.09, -4.74, 40.03], [-5.09, -4.75, 36.85], [-1.99, -4.75, 36.85], [-1.99, -4.75, 33.64], [-5.09, -4.75, 33.64], [-5.17, -4.76, 30.43], [-2.06, -4.75, 30.48], [-2.31, -4.58, 27.43], [-5.44, -4.69, 27.09], [-8.18, -7.84, 43.14], [-5.08, -7.84, 43.32], [-5.08, -7.84, 40.09], [-8.19, -7.84, 40.03], [-8.19, -7.84, 36.85], [-5.09, -7.84, 36.85], [-5.09, -7.84, 33.64], [-8.19, -7.84, 33.64], [-8.07, -7.87, 30.45], [-4.97, -7.82, 30.41], [-4.61, -7.71, 27.12], [-7.65, -8.12, 27.2]], "relaxed_positions_A": [[-3.16, -6.88, 7.29], [-4.65, -4.71, 7.08], [-3.1, -3.83, 7.29], [-4.7, -5.94, 7.95], [-3.09, -8.19, 8.62], [-4.65, -4.29, 9.0], [-6.2, -3.07, 9.16], [-4.66, -1.5, 9.36], [-3.09, -6.31, 9.48], [-3.11, -0.24, 9.33], [-4.64, -8.31, 9.59], [-6.2, -4.28, 10.1], [-4.65, -6.63, 10.73], [-3.1, -2.64, 11.11], [-4.65, -1.5, 11.4], [-3.1, -0.06, 11.44], [-4.66, -4.7, 11.54], [-4.65, -7.91, 11.56], [-6.2, -6.79, 11.89], [-4.65, -2.74, 12.29], [-3.1, -5.09, 12.86], [-4.65, -1.08, 13.3], [-6.2, -9.21, 13.59], [-4.65, -7.77, 13.67], [-3.1, -3.14, 13.67], [-3.1, -6.34, 13.75], [-4.65, -5.2, 14.03], [-6.2, -1.19, 14.48], [-4.65, -3.53, 15.05], [-3.1, -8.8, 15.49], [-4.65, -7.65, 15.78], [-3.1, -6.22, 15.86], [-4.65, -1.58, 15.86], [-4.65, -4.79, 15.94], [-6.2, -3.64, 16.22], [-4.65, -8.91, 16.67], [-3.1, -1.98, 17.23], [-4.65, -7.24, 17.68], [-6.2, -6.1, 17.96], [-4.65, -4.66, 18.05], [-3.1, -0.03, 18.05], [-3.1, -3.23, 18.13], [-4.65, -2.09, 18.41], [-6.2, -7.35, 18.86], [-4.65, -0.42, 19.42], [-3.11, -5.69, 19.87], [-4.65, -4.55, 20.16], [-3.11, -3.09, 20.19], [-4.65, -7.76, 20.3], [-4.64, -1.68, 20.3], [-6.2, -0.53, 20.6], [-4.65, -5.79, 21.06], [-3.11, -8.17, 21.64], [-4.63, -4.09, 22.02], [-6.19, -2.94, 22.38], [-4.64, -1.58, 22.36], [-2.98, -6.25, 22.43], [-3.09, -0.13, 22.53], [-4.62, -8.37, 22.99], [-6.18, -4.22, 23.2], [-4.61, -6.61, 24.03], [-4.69, -4.67, 24.28], [-4.62, -7.82, 24.94], [-6.33, -7.2, 24.68], [-6.26, -6.88, 7.29], [-7.75, -4.71, 7.08], [-6.2, -3.83, 7.29], [-7.8, -5.94, 7.95], [-6.19, -8.19, 8.62], [-1.55, -4.29, 9.0], [-3.1, -3.07, 9.16], [-1.56, -1.5, 9.36], [-6.19, -6.31, 9.48], [-6.21, -0.24, 9.33], [-7.74, -8.31, 9.59], [-3.1, -4.28, 10.1], [-7.75, -6.63, 10.73], [-6.2, -2.64, 11.11], [-1.55, -1.5, 11.4], [-6.2, -0.06, 11.44], [-7.76, -4.7, 11.54], [-7.75, -7.91, 11.56], [-3.1, -6.79, 11.89], [-1.55, -2.74, 12.29], [-6.2, -5.09, 12.86], [-1.55, -1.08, 13.3], [-3.1, -9.21, 13.59], [-7.75, -7.77, 13.67], [-6.2, -3.14, 13.67], [-6.2, -6.34, 13.75], [-7.75, -5.2, 14.03], [-3.1, -1.19, 14.48], [-1.55, -3.53, 15.05], [-6.2, -8.8, 15.49], [-7.75, -7.65, 15.78], [-6.2, -6.22, 15.86], [-1.55, -1.58, 15.86], [-7.75, -4.79, 15.94], [-3.1, -3.64, 16.22], [-7.75, -8.91, 16.67], [-6.2, -1.98, 17.23], [-7.75, -7.24, 17.68], [-3.1, -6.1, 17.96], [-7.75, -4.66, 18.05], [-6.2, -0.03, 18.05], [-6.2, -3.23, 18.13], [-1.55, -2.09, 18.41], [-3.1, -7.35, 18.86], [-1.55, -0.42, 19.42], [-6.19, -5.68, 19.86], [-1.55, -4.51, 20.13], [-6.19, -3.09, 20.21], [-7.75, -7.75, 20.24], [-1.55, -1.68, 20.3], [-3.09, -0.51, 20.61], [-7.76, -5.75, 21.01], [-6.18, -8.16, 21.64], [-1.55, -4.02, 21.97], [-3.1, -2.96, 22.43], [-1.55, -1.58, 22.39], [-6.32, -6.23, 22.37], [-6.19, -0.16, 22.5], [-7.76, -8.29, 22.81], [-3.11, -4.21, 23.29], [-7.74, -6.66, 23.77], [-7.7, -4.87, 24.03], [-2.69, -6.57, 26.81], [-2.92, -6.99, 24.86], [-2.02, -1.64, 43.21], [-5.12, -1.64, 43.39], [-5.12, -1.64, 40.15], [-2.02, -1.64, 40.09], [-2.03, -1.65, 36.92], [-5.13, -1.65, 36.92], [-5.13, -1.65, 33.71], [-2.03, -1.65, 33.71], [-2.09, -1.61, 30.49], [-5.19, -1.66, 30.53], [-5.43, -1.72, 27.38], [-2.3, -1.44, 27.29], [-5.12, -4.74, 43.21], [-2.02, -4.73, 43.39], [-2.02, -4.74, 40.15], [-5.12, -4.73, 40.09], [-5.13, -4.74, 36.92], [-2.03, -4.74, 36.92], [-2.03, -4.74, 33.71], [-5.13, -4.74, 33.71], [-5.2, -4.75, 30.47], [-2.1, -4.75, 30.54], [-2.35, -4.54, 27.47], [-5.47, -4.68, 27.18], [-8.22, -7.83, 43.21], [-5.12, -7.83, 43.39], [-5.12, -7.83, 40.15], [-8.22, -7.83, 40.09], [-8.23, -7.83, 36.92], [-5.13, -7.83, 36.92], [-5.13, -7.83, 33.71], [-8.23, -7.83, 33.71], [-8.11, -7.85, 30.52], [-5.01, -7.81, 30.5], [-4.58, -7.67, 27.18], [-7.64, -8.09, 27.26]], "largest_force_eV_per_A": 0.048}, "notes_on_the_results": {"warnings": ["LiO's bare levels, and so the dipole, are those of its partly filled plane, and may be far from a real surface's. So may the line-up, where the crystals hardly bond.", "The joined cell has rearranged, moving an atom of O in LiO by 2.7 Å, and another search could end elsewhere.", "The crystals have begun to react or mix, and the values include that. These atoms have lost at least half of their shortest bonds to their own crystal, and are bonded to the other: 1 O of LiO (from O to Te).", "Alone, the slab of LiO has rearranged, moving an atom of O by 1.6 Å. Its bare levels are that slab's, and the work is measured against it."]}, "run_times": ["structure search with the learned potential PET-MAD and D3 (164 atoms): 239 s on 16 vCPUs (Intel Xeon).", "r²SCAN+rVV10 potentials and edges of a bulk crystal in our DFT code, 2 runs (2 to 8 atoms): 4 s each on 16 vCPUs (AMD EPYC).", "HSE06 band edges of a bulk crystal in our DFT code, 2 runs (2 to 8 atoms): 3 to 4 s each on 16 vCPUs (AMD EPYC).", "r²SCAN+rVV10 relaxation of a slab in our DFT code, 5 runs (36 to 164 atoms): 37 to 1,013 s each on 16 vCPUs (Intel Xeon).", "r²SCAN+rVV10 single point of a slab in our DFT code, 5 runs (36 to 164 atoms): 22 to 211 s each on 16 vCPUs (Intel Xeon)."]}